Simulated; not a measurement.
{"formula": "Ac2SiO4(CO3)", "space_group": "P-1", "property": "orbital make-up of the electronic states", "method": {"name": "r²SCAN, with Löwdin's projections of the states", "program": "our DFT code", "known_error": "In our tests on 61 crystals, our DFT code and VASP agreed within 0.05 eV on a centre and 1 point on a share nine times in ten, but another choice of orbitals often changes a share by 10 to 60% of itself, and typically moves a centre by 0.1 eV, or by 0.3 for an early metal's d and 0.7 for a metal's p."}, "notes": ["Our DFT code projects the states on free atoms' orbitals, made orthogonal by Löwdin's method, and our own script averages over energy, so counts and shares are approximate.", "A shell's centre is the mean energy of the middle 80% of its filled states, over all its element's atoms, and its marks are the means around their 10% and 90% points. Its count includes its share of the bonds, so a formally empty shell has one too.", "What a shell has below the lowest energy that is counted, as in the 2s bands of N, O and F, is left out, so its count can be short.", "Energies are from the valence-band top, and states are counted down to −12 eV. A shell may have gaps between its marks, so its centre is a mean and needn't be a level. Weight in a distant band can pull a mark far out, and the centre too.", "The shares of the highest filled and the lowest empty state are means over any states that are degenerate with them. Those within 0.3 eV can differ, since a flatter band nearby can outweigh that state.", "The rest of the states lies in shells that aren't named, such as most elements' outer s, or in no orbital, as between the atoms. Most metals' empty p shells aren't projected on, so their neighbours' counts and shares take in part of that weight.", "The d shell of Ac is wide enough to take in part of the neighbours' states, so its weight in the filled states can be too high.", "The f shell of Ac is empty in the free atom, so its count is mixed in from other states, and its weight in the filled states depends much on the projection.", "r²SCAN puts the empty f levels of Ac too low, so their share of the lowest empty states can be too high.", "The values leave out spin–orbit coupling.", "The remaining notes are on the crystal's structure and ground state.", "The gap in r²SCAN is typically 20 to 30% too narrow, by our tests."], "structure": {"cell": {"a": 6.861, "b": 6.936, "c": 7.236, "alpha": 117.04, "beta": 94.55, "gamma": 90.36}, "sites": [["Ac", "2i", 0.0934, 0.2565, 0.283], ["Ac", "2i", 0.3587, 0.221, 0.7827], ["Si", "2i", 0.1499, 0.7595, 0.2296], ["C", "2i", 0.3996, 0.6919, 0.7354], ["O", "2i", 0.0136, 0.1581, 0.8972], ["O", "2i", 0.0254, 0.6555, 0.3491], ["O", "2i", 0.2784, 0.8371, 0.751], ["O", "2i", 0.2824, 0.9819, 0.3874], ["O", "2i", 0.2996, 0.5946, 0.0775], ["O", "2i", 0.3497, 0.4911, 0.6211], ["O", "2i", 0.4309, 0.2475, 0.162]], "relaxed_in": "r²SCAN", "starting_structure": "a guess, made by putting other elements into another crystal's structure, and relaxing or resizing it with learned potentials"}, "values": {"filled_shells": {"Ac 6d": {"electrons_per_atom": 1.0, "centre_eV": -3.06, "lower_mark_eV": -6.5, "upper_mark_eV": -1.1}, "Ac 5f": {"electrons_per_atom": 0.4, "centre_eV": -2.46, "lower_mark_eV": -6.0, "upper_mark_eV": -0.7}, "Si 3p": {"electrons_per_atom": 0.9, "centre_eV": -3.69, "lower_mark_eV": -4.1, "upper_mark_eV": -2.5}, "C 2p": {"electrons_per_atom": 1.4, "centre_eV": -6.05, "lower_mark_eV": -6.5, "upper_mark_eV": -5.4}, "O 2p": {"electrons_per_atom": 4.8, "centre_eV": -2.44, "lower_mark_eV": -6.1, "upper_mark_eV": -0.6}}, "shares_within_0.3_eV_of_the_valence_band_top_percent": {"O 2p": 95, "Ac 6d": 1, "Ac 5f": 1, "the rest": 2}, "shares_within_0.3_eV_of_the_conduction_band_bottom_percent": {"Ac 6d": 52, "C 2p": 20, "O 2p": 14, "Ac 5f": 7, "Si 3p": 1, "the rest": 7}, "shares_of_the_highest_filled_state_percent": {"O 2p": 96, "Ac 5f": 1, "the rest": 3}, "shares_of_the_lowest_empty_state_percent": {"Ac 6d": 71, "O 2p": 10, "C 2p": 8, "Ac 5f": 7, "Si 3p": 1, "the rest": 4}}, "ground_state": {"method": "r²SCAN", "program": "our DFT code", "energy_above_hull_meV_per_atom": 0, "magnetic_order": "none"}, "run_times": {"this_property": ["Our DFT code, r²SCAN single point with density of states (22 atoms, 4×4×4 k-mesh, 648-point k-mesh for the density of states): 2.5 min on 16 vCPUs (Intel Xeon)."]}}